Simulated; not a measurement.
{"series": "Local modes of C_O–C_O(-1) across hosts", "what_changes": "the host", "about": "These values are gathered from the members' own records, and the series may have further members that aren't given here. A pair of members is compared in the methods that have both. The methods disagree on it if two put it in opposite orders, each by more than any stated margin, and it's otherwise too close to tell if one is within that margin. Signs are counted likewise. A percentage is null where the mean size is within the margin. Agreement between methods doesn't show that they're right.", "quantities": [{"quantity": "the harmonic wavenumber of the highest local vibrational mode of the defect's light atoms and their neighbours, in cm⁻¹", "methods_and_checks": ["Plane-wave PAW DFT in VASP, by finite displacements, in cells of 64 to 224 sites. Each method relaxes the defect itself, on one fixed lattice. A mode counts as local only outside the host's phonon bands, so a defect with none may still vibrate faster than one whose mode lies in a gap between them. Another method's value is for the mode that is highest in r²SCAN, though it may not be that method's own highest. It's r²SCAN's value times their ratio, which may be from a smaller cell or fewer k-points. A small v is a vacancy. For modes of heavier atoms, r²SCAN passed a check against 45 measured lines in semiconductors, with none in an oxide. It found no mode for one. Its harmonic values of the rest were 2.0% off on average and 9% at worst, and its changes between defects in one host were 8% off, with the right sign in 269 of the 270 that were over 3%. HSE06 was about 2% off, and PBEsol and RPBE 3 to 4% too low."], "members": [{"member": "monoclinic HfO₂", "note": "In r²SCAN it lies 31% above the host's phonon bands. The light atom with the largest share is C (54%), which is nearest to C at 1.48 Å and Hf at 2.15 Å.", "r²SCAN": 1074.0, "HSE06": 1110.0, "PBEsol": 1097.0, "RPBE": 1082.0}, {"member": "polar orthorhombic HfO₂", "note": "In r²SCAN it lies 34% above the host's phonon bands. The light atom with the largest share is C (50%), which is nearest to C at 1.48 Å and Hf at 2.14 Å.", "r²SCAN": 1056.0, "HSE06": 1087.0, "PBEsol": 1078.0, "RPBE": 1064.0}, {"member": "α-Al₂O₃", "note": "In r²SCAN it lies 13% above the host's phonon bands. The light atom with the largest share is C (70%), which is nearest to C at 1.62 Å and Al at 1.91 Å.", "r²SCAN": 987.0, "HSE06": 987.0, "PBEsol": 973.0, "RPBE": 981.0}, {"member": "α-quartz SiO₂", "note": "In r²SCAN it lies in the gap between the host's phonon bands, from 861 to 1062 cm⁻¹. The light atom with the largest share is C (46%), which is nearest to C at 1.50 Å and Si at 1.80 Å.", "r²SCAN": 1026.0, "HSE06": 1035.0, "PBEsol": 1005.0, "RPBE": 1006.0}, {"member": "β-Ga₂O₃", "note": "In r²SCAN it lies 38% above the host's phonon bands. The light atom with the largest share is C (50%), which is nearest to C at 1.47 Å and Ga at 1.98 Å.", "r²SCAN": 1119.0, "HSE06": 1164.0, "PBEsol": 1123.0, "RPBE": 1120.0}], "agreement": {"margin": 10.0, "all methods": {"on_each_member's_sign": {"agree": 5, "disagree": 0}, "on_each_pair's_order": {"agree": 10, "disagree": 0}}, "HSE06 against r²SCAN": {"on_each_member's_sign": {"agree": 5, "disagree": 0}, "on_each_pair's_order": {"agree": 10, "disagree": 0}, "mean_difference": 24.2, "mean_absolute_difference_as_percent_of_the_mean_size": 2.3, "mean_absolute_difference_in_changes_between_members_as_percent_of_their_mean_size": 37.5}, "PBEsol against r²SCAN": {"on_each_member's_sign": {"agree": 5, "disagree": 0}, "on_each_pair's_order": {"agree": 10, "disagree": 0}, "mean_difference": 2.8, "mean_absolute_difference_as_percent_of_the_mean_size": 1.6, "mean_absolute_difference_in_changes_between_members_as_percent_of_their_mean_size": 39.7}, "RPBE against r²SCAN": {"on_each_member's_sign": {"agree": 5, "disagree": 0}, "on_each_pair's_order": {"agree": 10, "disagree": 0}, "mean_difference": -1.8, "mean_absolute_difference_as_percent_of_the_mean_size": 0.8, "mean_absolute_difference_in_changes_between_members_as_percent_of_their_mean_size": 22.4}}}]}